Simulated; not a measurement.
{"title": "Diffusion of Sb through WSi₂, as an interstitial", "series": ["Guests in WSi₂, between the sites", "Sb in silicides, between the sites"], "method": "Plane-wave PAW DFT in our DFT code, in a neutral periodic cell of the ideal crystal, of fixed size, at 0 K, with no zero-point energy or spin–orbit coupling. The learned potentials PET-MAD-S 1.6 and PET-OMat-S 1.0 proposed starting structures, and give none of the values. r²SCAN relaxed them with quicker settings: a 2×2×2 k-mesh, a smearing of 0.2 eV, coarser grids, larger cores for a host's late metals, and plane waves that fade out around 390 eV. r²SCAN's energies are single points at those structures, on a 5×5×5 mesh (interpolated from a coarser one) with that cutoff at 390 eV and a search for lower electronic and magnetic states, and are extrapolated from a smearing of 0.1 eV to none. PBEsol, RPBE and optB86b-vdW gave single points on the coarse mesh, with spin only where r²SCAN has moments and with those structures stretched to each one's own lattice, and take r²SCAN's correction for the mesh.", "search": "As the barrier was high, each potential first led a narrow search of its own. Since a low form had been set aside, a wider search let a displaced atom go about 6.2 Å from the guest, in place of 4.7. That one is kept. In it the potential found 13 forms and tried 81 paths between them. Over all the searches, r²SCAN made 71 relaxations, screened the saddles that could matter by single points, and made 44 climbing-image elastic bands, from bent starts. No saddle's vibrations were calculated. The search lets the guest push out a host atom that stays near, but adds no other defect to the ideal crystal. This is diffusion through the perfect lattice, while in a real film grain boundaries are often much faster.", "definitions": "The migration barrier is the highest saddle of the lowest path found on which the guest can travel without end, over the defect's lowest form. The highest saddle over the guest's own element is the solution energy plus the barrier. The guest comes from rhombohedral Sb. A relaxation volume is by how much the defect would swell the crystal at a fixed shape (which the bulk modulus also assumes), and directions are on the conventional cell's three axes.", "known_errors": "Interstitials' barriers in compounds haven't been checked against measurements. In tests, a final mesh 1.6 times as dense moved 9 barriers by 0.01 eV on average (0.4% of their size, and 0.03 eV at most), and 21 vacancies' formation energies by 0.03 eV on average (1.4% of their size, and 0.13 eV at most). Cells of twice the size moved 14 barriers by 0.09 eV on average (3.0% of their size, and 0.39 eV at most), and 12 vacancies' formation energies by 0.07 eV on average (2.3% of their size, and 0.29 eV at most). VASP in our DFT code's place moved 7 barriers by 0.01 eV on average (0.3% of their size, and 0.02 eV at most), and 4 vacancies' formation energies by 0.01 eV on average (0.3% of their size, and 0.02 eV at most). The search can miss a lower path or form. Of 53 routes that a test searched again, twice as hard and with other potentials, 4 ended with a saddle or a resting form over 0.1 eV lower, and 2 with one that much higher, by up to 23% of the barrier. ", "host": {"name": "WSi₂", "structure": "tetragonal MoSi₂ type", "space_group": "I4/mmm (139)", "r²SCAN lattice constants, Å": [3.212, 3.212, 7.804], "r²SCAN bulk modulus, GPa": 234, "supercell": "192 sites, at least 15.03 Å from their images", "formation energy, eV per atom": {"r²SCAN": -0.31, "PBEsol": -0.45, "RPBE": -0.3, "optB86b-vdW": -0.31}, "r²SCAN mean Bader charges, e": {"W": 0.09, "Si": -0.04}, "r²SCAN chemical potentials, in eV from the pure elements'": {"W-rich": {"W": 0.0, "Si": -0.47}, "Si-rich": {"W": -0.94, "Si": 0.0}}}, "values": {"migration barrier, eV": {"r²SCAN": 2.98, "PBEsol": 2.95, "RPBE": 2.8, "optB86b-vdW": 2.8}, "solution energy, eV": {"r²SCAN": 9.02, "PBEsol": 8.68, "RPBE": 8.53, "optB86b-vdW": 8.45}, "highest saddle over the guest's own element, eV": {"r²SCAN": 12.01, "PBEsol": 11.63, "RPBE": 11.33, "optB86b-vdW": 11.25}, "directions": "That barrier is for travel within the (0 0 1) plane or any equivalent.", "migration barrier in all three dimensions (an upper bound), eV": {"r²SCAN": 4.05, "PBEsol": 4.03, "RPBE": 3.74, "optB86b-vdW": 3.74}, "agreement": "r²SCAN, PBEsol, RPBE and optB86b-vdW put the migration barrier from 2.80 to 2.98 eV, a spread of 6% of r²SCAN's value."}, "rates": {"about": "Each is log₁₀ of a rate in s⁻¹, as ν exp(−E/kT) with that functional's energy. ν is 4.8 THz, the frequency in a sine-shaped well of the limiting hop's r²SCAN height, length and mass. That leaves out the entropy and the number of equivalent hops, which can add two or more decades, and an error of 0.1 eV is 0.75 decades at 400 °C.", "one interstitial's passages over the highest saddle": {"100 °C": {"r²SCAN": -27.6, "PBEsol": -27.2, "RPBE": -25.2, "optB86b-vdW": -25.1}, "400 °C": {"r²SCAN": -9.6, "PBEsol": -9.4, "RPBE": -8.3, "optB86b-vdW": -8.2}, "800 °C": {"r²SCAN": -1.3, "PBEsol": -1.2, "RPBE": -0.5, "optB86b-vdW": -0.4}}}, "the lowest form, in r²SCAN": {"form": "The guest is on a site of Si, 0.04 Å from its centre. Empty or shared site: Si (2.5 Å from the guest). An atom of Si (2.8 Å from the guest) lies off the sites, 2.23 Å from an atom of Si. An atom of Si (3.4 Å from the guest) lies off the sites, 2.2 Å from an atom of Si.", "guest's nearest atoms' distances, Å": {"W": [2.69, 2.7, 2.7, 2.71, 2.71], "Si": [2.74, 2.74, 2.76, 2.76, 2.83, 3.23, 3.24, 3.24, 3.27, 3.39]}, "guest's moment, μB": 0.0, "relaxation volume, Å³": 28.9, "atoms around the guest (x y z from it, Å)": "W 0.00 -0.02 -2.69; W 1.71 1.66 1.27; W -1.71 1.66 1.27; W -1.69 -1.70 1.26; W 1.69 -1.70 1.26; Si 1.68 1.65 -1.41; Si -1.68 1.65 -1.41; Si 1.67 -1.69 -1.40; Si -1.67 -1.69 -1.40; Si 0.00 -0.77 2.72; Si 0.00 3.23 -0.05; Si 3.24 -0.02 -0.05; Si -3.24 -0.02 -0.05; Si 0.00 -3.27 -0.05; Si 0.00 1.43 3.07"}, "the highest saddle, in r²SCAN": {"on a hop in which": "an atom of Si moves 2.06 Å, the guest moves 1.67 Å and an atom of Si moves 1.66 Å", "guest's nearest atoms' distances, Å": {"Si": [2.41, 2.41, 2.46, 2.51], "W": [2.64, 2.64, 2.65, 2.82]}, "guest's moment, μB": 0.0, "relaxation volume, Å³": 35.9, "atoms around the guest (x y z from it, Å)": "Si -0.23 -2.30 -0.68; Si -0.23 2.30 -0.68; Si -2.41 0.00 0.46; Si 2.50 0.00 0.20; W -0.23 -1.83 1.90; W -0.23 1.83 1.90; W 1.55 0.00 -2.16; W -1.90 0.00 -2.08; Si 1.33 0.00 3.02"}, "path": {"about": "Energies here are r²SCAN's with the quicker settings, over form A, which is the lowest with the final ones. These hops can be repeated without end, and each round advances the guest by 2.27 Å along [1 -1 0] on average.", "forms": {"A": {"energy, eV": 0.0, "form": "The guest is on a site of Si, 0.04 Å from its centre. Empty or shared site: Si (2.5 Å from the guest). An atom of Si (2.8 Å from the guest) lies off the sites, 2.23 Å from an atom of Si. An atom of Si (3.4 Å from the guest) lies off the sites, 2.2 Å from an atom of Si."}, "B": {"energy, eV": 2.97, "form": "The guest lies off the sites, 1.74 Å from the nearest. Empty or shared sites: Si (1.7 Å from the guest), Si (1.7 Å from the guest), Si (1.7 Å from the guest), Si (1.7 Å from the guest). An atom of Si (2.4 Å from the guest) lies off the sites, 2.32 Å from an atom of Si. An atom of Si (2.4 Å from the guest) lies off the sites, 2.32 Å from an atom of Si. An atom of Si (2.4 Å from the guest) lies off the sites, 2.32 Å from an atom of Si. An atom of Si (2.4 Å from the guest) lies off the sites, 2.32 Å from an atom of Si."}, "C": {"energy, eV": 0.41, "form": "The guest is on a site of Si, 0.07 Å from its centre. An atom of Si (4.9 Å from the guest) lies off the sites, 2.17 Å from an atom of Si."}, "D": {"energy, eV": 0.49, "form": "The guest is on a site of Si, 0.04 Å from its centre. An atom of Si (3.7 Å from the guest) lies off the sites, 2.16 Å from an atom of Si."}}, "hops": [{"from": "B", "to": "C", "in which": "an atom of Si moves 2.06 Å, the guest moves 1.67 Å and an atom of Si moves 1.66 Å", "top, eV": 3.01}, {"from": "C", "to": "D", "in which": "an atom of Si moves 2.36 Å, an atom of Si moves 1.72 Å and an atom of Si moves 1.71 Å", "top, eV": 1.99}, {"from": "D", "to": "D", "in which": "an atom of Si moves 1.82 Å and an atom of Si moves 1.82 Å", "top, eV": 2.14}, {"from": "D", "to": "C", "in which": "an atom of Si moves 2.36 Å, an atom of Si moves 1.72 Å and an atom of Si moves 1.71 Å", "top, eV": 1.99}, {"from": "C", "to": "B", "in which": "an atom of Si moves 2.06 Å, the guest moves 1.67 Å and an atom of Si moves 1.66 Å", "top, eV": 3.01}]}, "run_times": ["r²SCAN relaxation of the perfect supercell, in our DFT code (192 atoms): 130 s on 16 vCPUs (AMD EPYC).", "r²SCAN single points at the full cutoff, on the fine mesh with a search for lower electronic states, and on the coarse mesh, in our DFT code (192 atoms): 956 s on 32 vCPUs (AMD EPYC).", "single points in PBEsol, RPBE, optB86b-vdW, in our DFT code (192 atoms): 189 s on 8 vCPUs (AMD EPYC).", "relaxations of a reference crystal or molecule in each functional, in our DFT code, 8 runs (1 to 8 atoms): 4 to 56 s each on 8 vCPUs (AMD EPYC).", "a search for forms and paths with the learned potential PET-OMat-S 1.0, which only proposes structures, 2 runs (193 atoms): 1,693 to 1,950 s each on 8 vCPUs (AMD EPYC).", "a stretch of the search for the lowest path, which is many r²SCAN relaxations and elastic bands, in our DFT code, 3 runs (193 atoms): 671 to 816 s each on one H100.", "a search for forms and paths with the learned potential PET-MAD-S 1.6, which only proposes structures (193 atoms): 5,222 s on 8 vCPUs (AMD EPYC).", "r²SCAN single points at the full cutoff, on the fine mesh with a search for lower electronic states, and on the coarse mesh, in our DFT code, 3 runs (193 atoms): 45 to 54 s each on one H100.", "single points in PBEsol, RPBE, optB86b-vdW, in our DFT code (193 atoms): 24 s on one H100."]}